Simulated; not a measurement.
{"property": "nucleation of a metal on a surface: a small cluster, flat against heaped", "metal": "Au", "atoms": 5, "substrate": "W(110)", "series": ["Au clusters on W(110), by the number of atoms", "Clusters of 5 atoms on W(110), by the metal", "Clusters of 5 Au atoms, by the substrate"], "slab": "The slab was cut from the bulk crystal, and its lowest 48 atoms are held. Its cell has 96 atoms.", "method": "Plane-wave PAW DFT, with a dipole correction, a 3×3 k-mesh and 0.15 eV of Gaussian smearing, from which the energies are extrapolated to none. r²SCAN+rVV10 (cutoff 450 eV) chose the structures. RPBE (420 eV) and PBEsol (420 eV) relaxed those again wherever they give a value, with no wider search. Each of these has its own lattice constant. In the DFT code each final energy had a search for lower electronic states with collinear spins, which doesn't try every magnetic order. There is no spin–orbit, zero-point or thermal term, and no vibrations were calculated. The free atom is in each method's lowest state, which needn't be the real atom's.", "search": "The learned potentials PET-MAD-S v1.6.0 and PET-OMat-S v1.0.0 (with D3) relaxed 200 random, grown and altered starts, and any that split or came within 4.3 Å of its periodic image was dropped. r²SCAN+rVV10 at 450 eV on a 2×2 k-mesh shifted off Γ began to relax 20 of their low structures, and went on with 8, of which 4 had the full settings. A potential also chose some of the relaxations' steps, but every structure here ends on DFT's own forces (at most 0.06 eV/Å, or 0.08 in the other relaxed methods).", "definitions": "A cluster is heaped if an atom sits on top of others, or stands over 1.2 Å above one and clearly further from the slab, so an upright one counts. Any other is called flat, and can be tilted, puckered or even three-dimensional. Either may be a saddle. One under which a bond of the slab has parted counts apart, as reacted. Reactions, alloying and defects weren't searched for. But for their difference, the energies are of the lower of flat and heaped, and a positive binding is a gain.", "known_errors": "This method missed our own marks against measurements. In r²SCAN+rVV10, dimers' binding on metals had a median error of 47% (0.09 eV; always guessing the measured median gives 34%), too strong in 6 of 14, with the right sign in 10 of 11 changes over 0.1 eV. Lone atoms' binding, nearly all on metals, had a median error of 26% (0.53 eV; always guessing the measured median gives 15%), too strong in 21 of 26, with the right sign in 48 of 62 changes over 0.1 eV. Whether the flat cluster of six is the lower gave the observed wetting in 50 of 59 pairs, and wrongly said 'wets' in 9 and 'does not wet' in 0, while guessing that metals alone are wetted gets 50. No nitride, silica or passivated face was among these. A search of twice the effort from another seed, on 25 random pairs of this sort, ended over 0.1 eV lower for 8 of 129 structures and as much higher for 1 (by at most 1.2 eV, or 11% of that one's binding against free atoms). It found 6 forms that the first hadn't, and missed 3. With a denser mesh (and a metal one layer thicker) or a wider sheet, the binding per atom of 12 clusters of four against free atoms moved by at most 0.09 eV (2%). Heaped less flat moved by at most 0.11 eV (10% of its mean size), but for one case whose new search missed the lowest heap, by 2.0 eV.", "doubts": ["Some of these results are doubtful; see the notes after them."], "energies_eV": {"heaped less flat, for the whole cluster (positive if flat is lower)": {"r²SCAN+rVV10": 0.74, "RPBE": 0.55, "PBEsol": 0.77}, "binding per atom, against lone adatoms": {"r²SCAN+rVV10": 0.05, "RPBE": -0.07, "PBEsol": 0.08}, "binding of the last atom, against a lone adatom": {"r²SCAN+rVV10": 0.06, "RPBE": -0.19, "PBEsol": 0.2}, "energy per atom over the bulk metal": {"r²SCAN+rVV10": -0.44, "RPBE": -0.66, "PBEsol": -0.47}, "binding per atom, against free atoms": {"r²SCAN+rVV10": 4.25, "RPBE": 3.12, "PBEsol": 4.2}, "binding against two clusters, of 3 and 2 atoms": {"r²SCAN+rVV10": 0.1, "RPBE": -0.12, "PBEsol": 0.18}}, "agreement_on_the_sign": {"heaped less flat, for the whole cluster (positive if flat is lower)": "all 3 methods agree", "binding per atom, against lone adatoms": "the methods disagree"}, "structures_in_r²SCAN+rVV10": {"surface_cell_ang": [[10.95, -7.74], [7.3, 10.33]], "flat": {"shape": "planar", "raised_atoms": 0, "distances_between_neighbours_ang": [2.86, 2.93, 2.97, 2.98, 3.0, 3.02], "each_atom's_nearest_in_the_slab_ang": ["W 2.68, W 2.70, W 2.79", "W 2.67, W 2.74, W 3.00", "W 2.69, W 2.70, W 2.79", "W 2.72, W 2.74, W 2.90", "W 2.66, W 2.74, W 3.03"], "heights_over_the_clean_slab's_highest_atom_but_H_ang": [2.12, 2.13, 2.15, 2.2, 2.12], "largest_move_of_a_slab_atom_but_H_ang": 0.11, "bader_charge_e": -2.48, "atoms'_Hirshfeld_moments_muB": [0.0, 0.0, 0.0, 0.0, 0.0], "moment_of_the_cell_muB": 0.0, "work_function_eV": 4.66, "binding_within_the_cluster_lifted_off_and_frozen_eV": 6.96, "binding_of_that_frozen_cluster_to_the_slab_eV": 14.31, "distance_to_its_periodic_image_ang": 6.1, "atoms_from_its_middle_ang": ["Au 2.49 -3.32 -0.02", "Au -1.50 -0.39 -0.01", "Au -2.72 2.33 0.00", "Au 1.46 -0.65 0.06", "Au 0.28 2.03 -0.02"], "nearest_slab_atoms_ang": ["W -0.56 0.78 -2.22", "W 3.10 -1.71 -2.08", "W -1.44 3.44 -2.09", "W 1.21 -4.41 -2.13", "W -3.35 0.73 -2.09", "W 0.27 -1.84 -2.08", "W 2.20 0.86 -2.10", "W 1.29 3.44 -2.14", "W -2.44 -1.84 -2.14", "W 4.01 -4.38 -2.10", "W -4.24 3.38 -2.09"]}, "heaped": {"shape": "three-dimensional", "raised_atoms": 1, "distances_between_neighbours_ang": [2.69, 2.69, 2.72, 2.98, 2.98, 3.16, 3.26, 3.26], "each_atom's_nearest_in_the_slab_ang": ["W 2.72, W 2.72, W 2.74", "W 2.69, W 2.73, W 2.89", "W 2.71, W 2.71, W 2.78", "W 4.23", "W 2.69, W 2.73, W 2.89"], "heights_over_the_clean_slab's_highest_atom_but_H_ang": [2.17, 2.13, 2.16, 4.09, 2.13], "largest_move_of_a_slab_atom_but_H_ang": 0.1, "bader_charge_e": -2.1, "atoms'_Hirshfeld_moments_muB": [0.0, 0.0, 0.0, 0.0, 0.0], "moment_of_the_cell_muB": 0.0, "work_function_eV": 4.77, "binding_within_the_cluster_lifted_off_and_frozen_eV": 7.44, "binding_of_that_frozen_cluster_to_the_slab_eV": 13.09, "distance_to_its_periodic_image_ang": 8.0, "atoms_from_its_middle_ang": ["Au 2.27 -1.60 -0.37", "Au -0.71 -1.44 -0.41", "Au -2.12 1.50 -0.38", "Au -0.56 0.40 1.56", "Au 1.12 1.15 -0.41"], "nearest_slab_atoms_ang": ["W 1.89 2.61 -2.52", "W -1.83 -2.65 -2.52", "W -0.84 2.61 -2.49", "W -2.74 -0.08 -2.49", "W 0.90 -2.66 -2.47", "W 2.81 0.04 -2.47", "W 0.01 -0.01 -2.61", "W 3.69 -2.61 -2.48", "W -3.61 2.55 -2.47"]}}, "lone_adatom": {"binding_against_the_free_atom_eV": {"r²SCAN+rVV10": 4.21, "RPBE": 3.18, "PBEsol": 4.12}, "in_r²SCAN+rVV10": {"each_atom's_nearest_in_the_slab_ang": ["W 2.68, W 2.68, W 2.78"], "heights_over_the_clean_slab's_highest_atom_but_H_ang": [2.1], "largest_move_of_a_slab_atom_but_H_ang": 0.05, "bader_charge_e": -0.54, "atoms'_Hirshfeld_moments_muB": [0.0], "moment_of_the_cell_muB": 0.0, "work_function_eV": 4.82}}, "free_atom's_unpaired_electrons": {"r²SCAN+rVV10": 1.0, "RPBE": 1.0, "PBEsol": 1.0}, "bulk_metal_cohesive_energy_eV": {"r²SCAN+rVV10": 3.82, "RPBE": 2.46, "PBEsol": 3.73}, "clean_slab_in_r²SCAN+rVV10": {"work_function_eV": 4.98}, "other_runs": "Those of the lone adatom, the clean slab and the other references are in this pair's record of two atoms, and each smaller cluster's in its own.", "notes_on_the_results": {"doubts": ["With 4 Au a learned potential gave a lower structure that came too near its periodic image, such as an endless chain, so a larger cell may hold a lower and longer shape."]}, "run_times": ["search for a cluster's structures on the learned potential PET-MAD-S v1.6.0 (101 atoms): 228 s on 8 vCPUs (Intel Xeon).", "search for a cluster's structures on the learned potential PET-OMat-S v1.0.0 (101 atoms): 430 s on 8 vCPUs (AMD EPYC).", "r²SCAN+rVV10 points of a first look at a cluster (first steps chosen on PET-MAD-S v1.6.0, corrected to them), in the DFT code, 8 runs (101 atoms): 250 to 406 s each on 8 vCPUs (AMD EPYC, Intel Xeon).", "r²SCAN+rVV10 points of a first look at a cluster (first steps chosen on PET-OMat-S v1.0.0, corrected to them), in the DFT code, 12 runs (101 atoms): 237 to 311 s each on 8 vCPUs (AMD EPYC, Intel Xeon).", "r²SCAN+rVV10 points that relax a cluster (first steps chosen on PET-MAD-S v1.6.0, corrected to them), in the DFT code, 2 runs (101 atoms): 158 to 334 s each on 8 vCPUs (AMD EPYC).", "r²SCAN+rVV10 points that relax a cluster, with the search for lower states (first steps chosen on PET-MAD-S v1.6.0, corrected to them), in the DFT code, 3 runs (101 atoms): 662 to 717 s each on 32 vCPUs (AMD EPYC).", "r²SCAN+rVV10 points that relax a cluster, with the search for lower states (first steps chosen on PET-OMat-S v1.0.0, corrected to them), in the DFT code (101 atoms): 769 s on 32 vCPUs (AMD EPYC).", "RPBE points that relax a cluster, with the search for lower states (first steps chosen on PET-MAD-S v1.6.0, corrected to them), in the DFT code, 2 runs (101 atoms): 317 to 412 s each on 32 vCPUs (AMD EPYC).", "PBEsol points that relax a cluster, with the search for lower states (first steps chosen on PET-MAD-S v1.6.0, corrected to them), in the DFT code, 2 runs (101 atoms): 232 to 251 s each on 32 vCPUs (AMD EPYC).", "r²SCAN+rVV10 single points of a cluster lifted off its slab, with the search for lower states, in the DFT code, 2 runs (5 atoms): 62 to 101 s each on 8 vCPUs (AMD EPYC)."]}